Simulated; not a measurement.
{"film": "amorphous In–Zn oxide (In:Zn = 1:5)", "defect": "one added F", "series": "Added F atoms in amorphous In–Zn oxide (In:Zn = 1:5), from site to site", "method": "Plane-wave PAW DFT in our DFT code, at the one k-point (¼, ¼, ¼) and at the film's own fixed lattice. r²SCAN found the structures, with the middle of a smooth cutoff at 330 eV in the searches and then at 540 eV. HSE06, DD-PBE0 and HISS are single points at those structures, at 510 eV. DD-PBE0 has 1/ε∞ = 0.253 of exact exchange, by the film's calculated ε∞, and HISS is a double range-separated hybrid. An even number of electrons was relaxed without spin, and then tested for a lower magnetic state in r²SCAN, but not in the hybrids. \"HSE06, relaxed\" is no single point, but has each structure converged again in HSE06. At each charge DFT relaxed starting structures about the site. Where a first round of those gave a form of the wanted sort, with an even number of electrons, a learned potential proposed more. The lowest form of that sort was taken, which needn't be the lowest in the cell. Where hops were searched, it then settled, step by step, into any lower minimum that it reaches with its charge kept, either over less than 0.2 eV or, if that minimum is no hop away, by a way no higher than its lowest hop. The film wasn't annealed about it. Only the ion F⁻ was searched, between the film's atoms or in the place of an O that it pushes out. The first starts lay within about 3.5 Å of the chosen O, and were followed wherever they relaxed to. A hop moves the defect by over 1.5 Å, or changes which anions are bonded to each other. It keeps its charge all the way, and in r²SCAN has a barrier back of at least 0.15 eV. Ways on which the charge leaves for a band weren't aimed at, and don't count. A move of under 2.5 Å counts only if the ion both loses a metal and gains one. Changing places with an O was hardly searched. A hop may only cross the void that it's in, and leaving that can take several times as much, so the lowest doesn't show how mobile it is. A hop's barrier is r²SCAN's highest saddle over the start, with no zero-point energy or correction for images. Where it has several, those within 0.1 eV of that one were tested too, and some lower ones, as where its prefactor is large. Its rate adds the waiting time over any of them that lengthens the wait by a quarter or more in some method. An untested one may still be the slowest. A rate is along that one way, and counts no time in any minimum but the start. A hop's end may fall further. A single hop may be undone, so these aren't the activation energies of diffusion. Climbing-image nudged elastic bands (NEBs) ran towards the likeliest neighbouring minima. A saddle was sought at each hump, and any that converged was relaxed down both sides, until saddles, or NEBs with no hump, joined the two ends, or a few rounds had run. The lowest hops found are given, with each sort of end in turn. Rates are from harmonic transition-state theory with quantum modes and no thermal expansion, times Skodje and Truhlar's tunnelling factor for a parabolic barrier. A prefactor is one saddle's rate divided by exp(−barrier/kT), so it includes the zero-point energy, which the barrier leaves out. Every method's rate has r²SCAN's prefactor, in which any other mode within 15 cm⁻¹ of zero counts as 15. The modes are the whole cell's, at the lower cutoff. Structures and charges are r²SCAN's. A way that was still unjoined after a few rounds of NEBs was dropped, unless those put it under every joined hop, in which case more were run. In, Ga and Zn count as bonded to O, F or N within 2.65, 2.35 and 2.5 Å, and to Cl within 0.35 more. Two anions are bonded within 2.1 Å, or 2.3 with Cl. A metal's count of O leaves out an added O₂. Its bond to O is broken or made if it passes that length by 0.15 Å on both sides.", "film's_making": "The film is modelled by 6 cubic, periodic and stoichiometric cells of 150 atoms, with no surface and no hydrogen of their own. A learned potential cooled each from a melt, at 30 K/ps from 1,900 to 700 K, at no pressure. Most compositions were cooled more slowly, but those like this one then tend to crystallise. 2 more of this film's cells were dropped for beginning to crystallise. r²SCAN relaxed the cells to zero pressure, though a cube keeps a shear stress of about 1 GPa, and aged them: it put a vacancy (neutral, and +2) or a proton at each O, or a hydride beside each metal atom, relaxed, undid that and relaxed again, and kept any form that was over 0.04 eV lower with no O–O or metal–metal bond. A wider search can still find lower ones. A sputtered or ALD film isn't made so, and its structure may differ.", "known_errors": "At 14 sites of seven such defects in two compositions, r²SCAN's search was repeated with about twice the starts and paths. Two, of F and Cl in an O's place, found lower starts and hadn't ended. Of the others' 14 lowest barriers, eight stayed within 0.05 eV, and six fell, by 3 to 23%, so a lower hop is often missed. Converged again in cells four times as large, in r²SCAN at the lower cutoff, 13 barriers moved by 0.06 eV (root mean square; 4% of their mean), and one of them by about 20%. Another, which moves 26 atoms, didn't converge there. At the same structures, 94 r²SCAN barriers, none of them O₂'s, differed in VASP by 0.05 eV (root mean square; 4% of their mean), and the oxide ion's by 9%. Against the RPA at the same structures, 131 barriers of F, Cl, N₂ and the oxide ion differed by 8% in r²SCAN, 4% in HSE06, 5% in DD-PBE0 and 14% in HISS (root mean squares, over their mean of 1.3 eV). These defects' prefactors weren't tested, and nor was the harmonic approximation.", "lab_check": "We know of no measured barrier or rate that is surely this defect's, so these values are unchecked.", "cell": {"atoms": "In12 Zn60 O78", "side_Å": 12.29, "film's_density_g/cm³": 5.92}, "site": "cell 4, site 113, an O that was chosen at random, apart from its cell's others", "charges": [{"charge": "−1", "start": {"it_is": "a fluoride ion", "its_anions": [{"atom": "F", "its_metals_(and_how_many_O_each_has)": "Zn at 1.96 Å (3 O), Zn at 2.04 Å (4 O), Zn at 2.10 Å (4 O)", "Bader_charge_e": -0.8}]}, "search": "21 relaxations at neighbouring places, 28 NEBs and 27 saddles, some of which may be the same", "hops": [{"hop": "F moves to another place", "its_move_Å": 2.02, "its_metals": {"kept": "Zn", "lost": "Zn2", "gained": "Zn2"}, "saddles_on_the_way": 2, "film's_change": {"furthest_move": "O by 2.18 Å", "move_over_0.5_Å": "6 O, 1 F and 3 Zn", "bonds_broken": "1 In–O and 7 Zn–O", "bonds_made": "2 In–O and 4 Zn–O"}, "saddle": {"its_unstable_mode_moves_most": "O", "its_anions": [{"atom": "F", "its_metals_(and_how_many_O_each_has)": "Zn at 2.00 Å (3 O), Zn at 2.14 Å (4 O), Zn at 2.22 Å (4 O)", "Bader_charge_e": -0.8}], "moving_O's_metals": "Zn at 1.86 Å (4 O), Zn at 1.96 Å (4 O), In at 2.02 Å (5 O)", "atoms_within_3.5_Å_of_the_moving_O_xyz": "O 0.00 0.00 0.00; Zn 0.43 -1.35 -1.21; Zn 1.32 -0.61 1.32; In -1.53 1.20 0.55; Zn 1.79 2.06 0.37; O 1.97 -2.03 -0.02; O 0.00 2.77 0.89; O 2.85 0.38 0.60; O 0.26 -1.34 2.72; O -1.87 2.42 -1.19; O -3.29 0.05 0.41; Zn -1.16 -2.48 1.91; Zn 3.09 -0.72 -1.08; O -0.56 -2.40 -2.45; O 1.95 -1.28 -2.57", "imaginary_wavenumber_cm⁻¹": 44}, "end": {"it_is": "a fluoride ion", "its_anions": [{"atom": "F", "its_metals_(and_how_many_O_each_has)": "Zn at 1.96 Å (3 O), Zn at 2.04 Å (4 O), Zn at 2.17 Å (4 O)", "Bader_charge_e": -0.79}]}, "end_over_the_start_eV": {"r²SCAN": -0.22, "HSE06": -0.24, "DD-PBE0": -0.24, "HISS": -0.36, "HSE06, relaxed": -0.24}, "barrier_eV": {"r²SCAN": 0.48, "HSE06": 0.52, "DD-PBE0": 0.52, "HISS": 0.47, "HSE06, relaxed": 0.51}, "barrier's_range_across_methods": {"eV": 0.05, "percent_of_their_mean": 11}, "zero-point_change_eV": -0.01, "other_saddles_that_slow_it": [{"over_r²SCAN's_highest_eV": {"r²SCAN": -0.28, "HSE06": -0.25, "DD-PBE0": -0.25, "HISS": -0.12}, "imaginary_wavenumber_cm⁻¹": 110, "zero-point_change_eV": -0.04, "prefactor_THz": {"100 °C": 58.0, "250 °C": 52.0, "400 °C": 50.0}}], "rates": {"100 °C": {"prefactor_THz": 190.0, "log10_of_the_rate_per_second": {"r²SCAN": 7.7, "HSE06": 7.3, "DD-PBE0": 7.3, "HISS": 8.0, "HSE06, relaxed": 7.4}, "range_in_decades": 0.7}, "250 °C": {"prefactor_THz": 210.0, "log10_of_the_rate_per_second": {"r²SCAN": 9.6, "HSE06": 9.3, "DD-PBE0": 9.3, "HISS": 9.7, "HSE06, relaxed": 9.4}, "range_in_decades": 0.4}, "400 °C": {"prefactor_THz": 220.0, "log10_of_the_rate_per_second": {"r²SCAN": 10.7, "HSE06": 10.4, "DD-PBE0": 10.5, "HISS": 10.7, "HSE06, relaxed": 10.5}, "range_in_decades": 0.3}}, "notes": ["Its rates count the other saddle given too, while the barrier and the prefactor beside them are those of r²SCAN's highest alone. A height over it is from single points at both saddles, as the search left them, with spin tested only at a narrow gap. Relaxed HSE06 takes HSE06's."]}, {"hop": "F moves to another place", "its_move_Å": 2.31, "its_metals": {"kept": "Zn2", "lost": "Zn", "gained": "Zn2"}, "saddles_on_the_way": 2, "film's_change": {"furthest_move": "F by 2.31 Å", "move_over_0.5_Å": "1 F, 3 O and 2 Zn", "bonds_broken": "2 Zn–O", "bonds_made": "1 In–O and 2 Zn–O"}, "saddle": {"its_unstable_mode_moves_most": "F", "its_anions": [{"atom": "F", "its_metals_(and_how_many_O_each_has)": "Zn at 1.92 Å (3 O), Zn at 2.08 Å (4 O), Zn at 2.12 Å (5 O)", "Bader_charge_e": -0.8}], "atoms_within_3.5_Å_of_the_moving_F_xyz": "F 0.00 0.00 0.00; Zn 1.18 1.29 -0.80; Zn -0.83 -1.91 0.14; Zn -0.47 1.14 1.72; O -1.25 -1.06 1.81; O 1.34 2.04 0.92; O -0.58 -1.85 -1.80; O 0.09 1.29 -2.41; Zn -1.15 -0.13 -2.54; O -2.32 1.57 0.86; O 2.78 -0.97 0.94; Zn 2.36 0.56 1.99; Zn 2.79 -1.28 -0.93; Zn -2.87 -0.23 1.44; O 0.84 0.40 3.21; O 2.82 0.55 -1.73; O 0.50 -3.39 0.61", "imaginary_wavenumber_cm⁻¹": 60}, "end": {"it_is": "a fluoride ion", "its_anions": [{"atom": "F", "its_metals_(and_how_many_O_each_has)": "Zn at 2.08 Å (4 O), Zn at 2.14 Å (3 O), Zn at 2.16 Å (4 O), Zn at 2.41 Å (4 O)", "Bader_charge_e": -0.8}]}, "end_over_the_start_eV": {"r²SCAN": 0.56, "HSE06": 0.55, "DD-PBE0": 0.56, "HISS": 0.62, "HSE06, relaxed": 0.55}, "barrier_eV": {"r²SCAN": 0.76, "HSE06": 0.74, "DD-PBE0": 0.74, "HISS": 0.73, "HSE06, relaxed": 0.73}, "barrier's_range_across_methods": {"eV": 0.03, "percent_of_their_mean": 4}, "zero-point_change_eV": -0.01, "rates": {"100 °C": {"prefactor_THz": 16.0, "log10_of_the_rate_per_second": {"r²SCAN": 2.9, "HSE06": 3.3, "DD-PBE0": 3.2, "HISS": 3.3, "HSE06, relaxed": 3.3}, "range_in_decades": 0.4}, "250 °C": {"prefactor_THz": 16.0, "log10_of_the_rate_per_second": {"r²SCAN": 5.9, "HSE06": 6.1, "DD-PBE0": 6.1, "HISS": 6.2, "HSE06, relaxed": 6.1}, "range_in_decades": 0.3}, "400 °C": {"prefactor_THz": 17.0, "log10_of_the_rate_per_second": {"r²SCAN": 7.5, "HSE06": 7.7, "DD-PBE0": 7.7, "HISS": 7.8, "HSE06, relaxed": 7.7}, "range_in_decades": 0.2}}}], "barriers_of_the_other_hops_that_were_found,_in_r²SCAN_at_the_lower_cutoff_eV": [2.34], "notes": ["While its hops were searched, it settled 0.05 eV under the first search's lowest form, in r²SCAN, and they start from there.", "r²SCAN's search also met a minimum 0.65 eV under the start, with the defect 5.2 Å away and 7 of the atoms moved by over 0.5 Å."]}], "note_on_the_runs": "A run of rough relaxations has up to four, with the time of all and the steps of the longest.", "run_times": ["rough r²SCAN relaxations of a search, in our DFT code, 6 runs (151 atoms): 112 to 581 s each on 4 vCPUs (AMD EPYC).", "rough r²SCAN bands, with their saddles and descents, in our DFT code, 28 runs (151 atoms): 162 to 7,271 s each on 4 vCPUs (AMD EPYC, AMD EPYC 9755, Intel Xeon).", "r²SCAN saddle search and single point, in our DFT code, 2 runs (151 atoms): 323 to 330 s each on 8 vCPUs (AMD EPYC 9755).", "single points in HSE06, DD-PBE0, HISS, with the search for lower states, in our DFT code, 4 runs (151 atoms): 35 to 36 s each on one H100.", "HSE06 saddle search and single point, in our DFT code, 2 runs (151 atoms): 25 to 42 s each on one H100.", "r²SCAN relaxation and single point, in our DFT code, 2 runs (151 atoms): 171 to 211 s each on 8 vCPUs (AMD EPYC 9755).", "HSE06 relaxation and single point, in our DFT code, 2 runs (151 atoms): 20 s each on one H100.", "the whole cell's rough r²SCAN force constants, by finite differences, in our DFT code, 4 runs (151 atoms): 147 to 161 s each on one H100.", "single points in r²SCAN, HSE06, DD-PBE0, HISS, with the search for lower states, in our DFT code, 2 runs (151 atoms): 37 s each on one H100."]}